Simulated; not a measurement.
{"series": "O replaced by 2 F, on fluorinated MgO(111), with 13.1 bridging F per nm²", "what_changes": "the coverage", "about": "These values are gathered from the members' own records, and the series may have further members that aren't given here. A pair of members is compared in the methods that have both. The methods disagree on it if two put it in opposite orders, each by more than any stated margin, and it's otherwise too close to tell if one is within that margin. Signs are counted likewise. A percentage is null where the mean size is within the margin. Agreement between methods doesn't show that they're right.", "quantities": [{"quantity": "the mean energy of O(surface) + 2 HF(g) → 2 F(surface) + H₂O(g), in eV", "methods_and_checks": ["r²SCAN+rVV10, on the lowest structures that a search on learned potentials and DFT's relaxations found. A mean or a change counts from the starting surface. RPBE, rev-vdW-DF2 and HSE06 are single points on the r²SCAN+rVV10 structures and lattice, and of those only rev-vdW-DF2 has dispersion. The cell keeps the untreated lattice, so a modified layer can be strained. Energies have no zero-point, thermal or spin–orbit terms, and none is a barrier. These values haven't been checked against measurements."], "members": [{"member": "1.1 per nm², or 1/12 for each (1×1) cell of the unreconstructed face", "note": "Back bonds broken in the cell, besides those of the atoms that were exchanged: 2. Added atoms that lie beneath a neighbour: 1. Atoms other than H, N, O, S and halogens that lie over 1.2 Å from the starting places that they best match: 1 Mg (up to 2.0 Å; 1 lifted by over 1.5 Å, and at most 2.0).", "r²SCAN+rVV10": -0.11, "RPBE": -0.49, "rev-vdW-DF2": -0.24, "HSE06": -0.17}, {"member": "2.2 per nm², or 1/6 for each (1×1) cell of the unreconstructed face", "note": "Back bonds broken in the cell, besides those of the atoms that were exchanged: 5. Added atoms that lie beneath a neighbour: 2. Atoms other than H, N, O, S and halogens that lie over 1.2 Å from the starting places that they best match: 3 Mg (up to 2.2 Å; 3 lifted by over 1.5 Å, and at most 2.2).", "r²SCAN+rVV10": -0.81, "RPBE": -1.12, "rev-vdW-DF2": -0.89, "HSE06": -0.84}, {"member": "3.3 per nm², or 1/4 for each (1×1) cell of the unreconstructed face", "note": "Back bonds broken in the cell, besides those of the atoms that were exchanged: 3. Added atoms that lie beneath a neighbour: 3. Atoms other than H, N, O, S and halogens that lie over 1.2 Å from the starting places that they best match: 3 Mg (up to 2.1 Å; 3 lifted by over 1.5 Å, and at most 2.1).", "r²SCAN+rVV10": -1.39, "RPBE": -1.39, "rev-vdW-DF2": -1.34, "HSE06": -1.31}, {"member": "4.4 per nm², or 1/3 for each (1×1) cell of the unreconstructed face", "note": "Back bonds broken in the cell, besides those of the atoms that were exchanged: 4. Added atoms that lie beneath a neighbour: 4. Atoms other than H, N, O, S and halogens that lie over 1.2 Å from the starting places that they best match: 4 Mg (up to 2.2 Å; 4 lifted by over 1.5 Å, and at most 2.2).", "r²SCAN+rVV10": -1.58, "RPBE": -1.65, "rev-vdW-DF2": -1.55, "HSE06": -1.53}, {"member": "6.6 per nm², or 1/2 for each (1×1) cell of the unreconstructed face", "note": "Back bonds broken in the cell, besides those of the atoms that were exchanged: 6. Added atoms that lie beneath a neighbour: 6. Atoms other than H, N, O, S and halogens that lie over 1.2 Å from the starting places that they best match: 6 Mg (up to 2.2 Å; 6 lifted by over 1.5 Å, and at most 2.1).", "r²SCAN+rVV10": -1.71, "RPBE": -1.77, "rev-vdW-DF2": -1.67, "HSE06": -1.67}], "agreement": {"margin": 0.03, "all methods": {"on_each_member's_sign": {"agree": 5, "disagree": 0}, "on_each_pair's_order": {"agree": 10, "disagree": 0}}, "RPBE against r²SCAN+rVV10": {"on_each_member's_sign": {"agree": 5, "disagree": 0}, "on_each_pair's_order": {"agree": 10, "disagree": 0}, "mean_difference": -0.164, "mean_absolute_difference_as_percent_of_the_mean_size": 14.6, "mean_absolute_difference_in_changes_between_members_as_percent_of_their_mean_size": 25.4}, "rev-vdW-DF2 against r²SCAN+rVV10": {"on_each_member's_sign": {"agree": 5, "disagree": 0}, "on_each_pair's_order": {"agree": 10, "disagree": 0}, "mean_difference": -0.018, "mean_absolute_difference_as_percent_of_the_mean_size": 5.9, "mean_absolute_difference_in_changes_between_members_as_percent_of_their_mean_size": 12.1}, "HSE06 against r²SCAN+rVV10": {"on_each_member's_sign": {"agree": 5, "disagree": 0}, "on_each_pair's_order": {"agree": 10, "disagree": 0}, "mean_difference": 0.016, "mean_absolute_difference_as_percent_of_the_mean_size": 4.6, "mean_absolute_difference_in_changes_between_members_as_percent_of_their_mean_size": 9.1}}}, {"quantity": "the rise of the vacuum level over the slab's inside, in eV", "methods_and_checks": ["r²SCAN+rVV10, on the lowest structures that a search on learned potentials and DFT's relaxations found. A mean or a change counts from the starting surface. RPBE, rev-vdW-DF2 and HSE06 are single points on the r²SCAN+rVV10 structures and lattice, and of those only rev-vdW-DF2 has dispersion. The cell keeps the untreated lattice, so a modified layer can be strained. Energies have no zero-point, thermal or spin–orbit terms, and none is a barrier. These values haven't been checked against measurements. A rebuilt layer's shift of levels depends on the structure that its search ended in, which all the methods share. In 76 such layers a second search moved it by a mean 22% (0.24 eV) in r²SCAN+rVV10, and by up to 2 eV, with a change of sign. It moved 78 plain overlayers' shifts by a mean 4%, and seven of those by 0.05 to 0.5 eV."], "members": [{"member": "1.1 per nm², or 1/12 for each (1×1) cell of the unreconstructed face", "r²SCAN+rVV10": 1.22, "RPBE": 1.2, "rev-vdW-DF2": 1.19, "HSE06": 1.22}, {"member": "2.2 per nm², or 1/6 for each (1×1) cell of the unreconstructed face", "r²SCAN+rVV10": -1.41, "RPBE": -1.36, "rev-vdW-DF2": -1.35, "HSE06": -1.44}, {"member": "3.3 per nm², or 1/4 for each (1×1) cell of the unreconstructed face", "r²SCAN+rVV10": -0.17, "RPBE": -0.15, "rev-vdW-DF2": -0.14, "HSE06": -0.18}, {"member": "4.4 per nm², or 1/3 for each (1×1) cell of the unreconstructed face", "r²SCAN+rVV10": 0.24, "RPBE": 0.24, "rev-vdW-DF2": 0.25, "HSE06": 0.22}, {"member": "6.6 per nm², or 1/2 for each (1×1) cell of the unreconstructed face", "r²SCAN+rVV10": 0.53, "RPBE": 0.51, "rev-vdW-DF2": 0.52, "HSE06": 0.5}], "agreement": {"margin": 0.03, "all methods": {"on_each_member's_sign": {"agree": 5, "disagree": 0}, "on_each_pair's_order": {"agree": 10, "disagree": 0}}, "RPBE against r²SCAN+rVV10": {"on_each_member's_sign": {"agree": 5, "disagree": 0}, "on_each_pair's_order": {"agree": 10, "disagree": 0}, "mean_difference": 0.006, "mean_absolute_difference_as_percent_of_the_mean_size": 3.1, "mean_absolute_difference_in_changes_between_members_as_percent_of_their_mean_size": 3.0}, "rev-vdW-DF2 against r²SCAN+rVV10": {"on_each_member's_sign": {"agree": 5, "disagree": 0}, "on_each_pair's_order": {"agree": 10, "disagree": 0}, "mean_difference": 0.012, "mean_absolute_difference_as_percent_of_the_mean_size": 3.9, "mean_absolute_difference_in_changes_between_members_as_percent_of_their_mean_size": 3.7}, "HSE06 against r²SCAN+rVV10": {"on_each_member's_sign": {"agree": 5, "disagree": 0}, "on_each_pair's_order": {"agree": 10, "disagree": 0}, "mean_difference": -0.018, "mean_absolute_difference_as_percent_of_the_mean_size": 2.5, "mean_absolute_difference_in_changes_between_members_as_percent_of_their_mean_size": 1.3}}}, {"quantity": "the energy to take off MgF₂(g), in eV", "methods_and_checks": ["r²SCAN+rVV10. Each value is one local removal from the lowest structure that a search found, with ligands from within 5 Å. What stays behind was only relaxed, so a value is an upper bound, and can jump by several eV between members with the atom that was within reach and how well its hole heals. All the methods share those structures, so their agreement doesn't make such a jump a trend in etching. None has been checked against a measurement. RPBE, rev-vdW-DF2 and HSE06 are single points on the r²SCAN+rVV10 structures and lattice, and of those only rev-vdW-DF2 has dispersion. The cell keeps the untreated lattice, so a modified layer can be strained. Energies have no zero-point, thermal or spin–orbit terms, and none is a barrier."], "members": [{"member": "1.1 per nm², or 1/12 for each (1×1) cell of the unreconstructed face", "note": "Bonds cut: 4 Mg–F. It had 2 of its 2 ligands already.", "r²SCAN+rVV10": 4.4, "RPBE": 3.28, "rev-vdW-DF2": 3.95, "HSE06": 3.87}, {"member": "2.2 per nm², or 1/6 for each (1×1) cell of the unreconstructed face", "note": "Bonds cut: 5 Mg–F. It had 2 of its 2 ligands already.", "r²SCAN+rVV10": 3.33, "RPBE": 3.03, "rev-vdW-DF2": 3.2, "HSE06": 3.09}, {"member": "3.3 per nm², or 1/4 for each (1×1) cell of the unreconstructed face", "note": "Bonds cut: 5 Mg–F. It had 2 of its 2 ligands already.", "r²SCAN+rVV10": 4.54, "RPBE": 3.3, "rev-vdW-DF2": 3.98, "HSE06": 3.96}, {"member": "4.4 per nm², or 1/3 for each (1×1) cell of the unreconstructed face", "note": "Bonds cut: 5 Mg–F. It had 2 of its 2 ligands already.", "r²SCAN+rVV10": 4.76, "RPBE": 3.52, "rev-vdW-DF2": 4.21, "HSE06": 4.17}, {"member": "6.6 per nm², or 1/2 for each (1×1) cell of the unreconstructed face", "note": "Bonds cut: 5 Mg–F. It had 2 of its 2 ligands already.", "r²SCAN+rVV10": 4.81, "RPBE": 3.57, "rev-vdW-DF2": 4.27, "HSE06": 4.23}], "agreement": {"margin": 0.03, "all methods": {"on_each_member's_sign": {"agree": 5, "disagree": 0}, "on_each_pair's_order": {"agree": 9, "disagree": 0, "too_close_to_tell": 1}}, "RPBE against r²SCAN+rVV10": {"on_each_member's_sign": {"agree": 5, "disagree": 0}, "on_each_pair's_order": {"agree": 9, "disagree": 0, "too_close_to_tell": 1}, "mean_difference": -1.03, "mean_absolute_difference_as_percent_of_the_mean_size": 23.5, "mean_absolute_difference_in_changes_between_members_as_percent_of_their_mean_size": 60.2}, "rev-vdW-DF2 against r²SCAN+rVV10": {"on_each_member's_sign": {"agree": 5, "disagree": 0}, "on_each_pair's_order": {"agree": 9, "disagree": 0, "too_close_to_tell": 1}, "mean_difference": -0.446, "mean_absolute_difference_as_percent_of_the_mean_size": 10.2, "mean_absolute_difference_in_changes_between_members_as_percent_of_their_mean_size": 28.9}, "HSE06 against r²SCAN+rVV10": {"on_each_member's_sign": {"agree": 5, "disagree": 0}, "on_each_pair's_order": {"agree": 10, "disagree": 0}, "mean_difference": -0.504, "mean_absolute_difference_as_percent_of_the_mean_size": 11.5, "mean_absolute_difference_in_changes_between_members_as_percent_of_their_mean_size": 22.6}}}]}